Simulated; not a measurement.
{"formula": "Y2Zn7In", "space_group": "P-4m2", "property": "Bader charges", "method": {"name": "r²SCAN, with Bader's analysis of the density", "program": "our DFT code", "known_error": "In our tests on over 100 crystals, our DFT code's and VASP's mean charges of an element differed by 0.01 e in the median, and by about 0.3 e at most, in perchlorates, where our DFT code's match a calculation with all the electrons."}, "notes": ["Sites are numbered by element in the order of the structure's list, and are given only where an element's atoms differ by 0.05 e or more.", "A Bader charge is not an oxidation state: in a salt it's usually smaller, and in an alloy it also counts how the atoms share the space.", "Our own script averages the atoms' charges, and gives any maximum of the density on a bond between two like atoms of a non-metal or metalloid to those atoms.", "Electrons between the atoms, as in an electride, count as an atom's unless the density has a maximum there."], "values": {"mean_charges_e": {"Y": 1.69, "Zn": -0.45, "In": -0.23}, "charges_of_unlike_sites_e": {"Zn1": -0.32, "Zn2": -0.31, "Zn3": -0.24, "Zn4": -0.57, "Zn5": -0.56}, "mean_basin_volumes_Å3": {"Y": 17.1, "Zn": 18.3, "In": 22.8}}, "structure": {"cell": {"a": 4.171, "c": 10.648}, "sites": [["Y", "2g", 0, 0.5, 0.2379], ["Zn", "1a", 0, 0, 0], ["Zn", "1b", 0.5, 0.5, 0], ["Zn", "1c", 0.5, 0.5, 0.5], ["Zn", "2g", 0, 0.5, 0.6502], ["Zn", "2g", 0, 0.5, 0.8728], ["In", "1d", 0, 0, 0.5]], "relaxed_in": "r²SCAN", "starting_structure": "a guess, made by putting other elements into a known structure and scaling its cell"}, "ground_state": {"method": "r²SCAN", "program": "our DFT code", "energy_above_hull_meV_per_atom": 36, "magnetic_order": "none"}, "run_times": {"this_property": ["Our DFT code, r²SCAN single point with Bader charges (10 atoms, 486 k-points): 72 s on 4 vCPUs (Intel Xeon)."]}}